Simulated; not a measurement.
{"material": "Fd-3m PrMg₂(111) on P6₃/mmc InSe(0001)", "family": "metals on semiconductors and insulators", "design": {"substrate": "InSe", "film": "PrMg2", "fit": 1}, "method": "One abrupt interface between two stoichiometric slabs in vacuum, at 0 K, with the film strained to the substrate. Indices are on the axes of each space group's standard setting. Each crystal was relaxed beforehand in r²SCAN+rVV10 in VASP. The learned potential PET-MAD ranked its faces and endings, and with D3 chose the arrangement, and but for magnetic metals and some other magnets set the film's thinning and inner displacements and each slab's far face, which DFT holds as they are. r²SCAN+rVV10 in our DFT code (PAW, 480 eV, dipole correction) relaxed up to 6 Å on each side of the interface, and the same atoms of each slab alone, for up to three pairs of endings. The values are those of the pair with the highest work of separation less the cost of its two cuts, which is the potential's less what the bare slabs gain in DFT. Band edges are those of the unstrained bulk crystals in HSE06, plus any spin–orbit shift from r²SCAN in VASP, lined up by the atoms' potentials in each slab's middle, and followed to the interface along any field there.", "check_against_measurements": {"summary": "The barriers were compared with published measurements on 249 pairs, whatever face was measured and with a pair's two barriers related by its measured gap, and were 0.45 eV off for electrons and 0.53 for holes (root mean square), with the largest misses on wide gaps. Their differences between two substrates under one metal beat predicting none, though for electrons only narrowly without the gaps of over 5 eV, but those between two metals on one substrate didn't: they were 0.44 eV off against 0.38, though 70% of those measured at 0.2 eV or more had the right sign. The works were compared with those of 62 pairs, mostly from liquid drops on ceramics or glass and then raised by 28% (the median by which the solid metals' calculated surface energies exceed their liquids' measured surface tensions), and were 0.76 J/m² too high on average, most of all on nitrides, SiC and diamond, and their differences were worse than predicting none (1.04 against 0.54 J/m²). The dipole is unchecked. Where two metals' barriers were calculated to differ by 0.65 eV or more, the measured difference was typically a third of that, so a ranking of metals is the calculation's, and may not hold in real contacts. The 25 electron barriers that were calculated at 0.6 eV or less, with 1.5 eV or more for holes, were 0.5 eV too low on average. About a fifth of the library was added after this comparison: most of its magnets, ordered alloys and semimetals, every crystal of over 24 atoms, and those with Pr, Nd or a noble gas. Eleven electron barriers with those metals, seven of them Cr's, were then 0.77 eV off, or 0.43 without Cr on BN, which was 2.2 eV too low. Three more were stopped unfinished.", "properties": {"electron barrier": {"bar": "missed, with an error in a change of substrate of 0.63 eV, against a bar of 0.40 and 1.31 for predicting no change", "least_change_taken_as_resolved": "0.65 eV"}, "hole barrier": {"bar": "missed, with an error in a change of substrate of 0.80 eV, against a bar of 0.40 and 1.71 for predicting no change", "least_change_taken_as_resolved": "0.8 eV"}}, "failed": {"a barrier's change between two metals on one substrate": "an error of 0.44 eV, against a bar of 0.40 and 0.38 for predicting no change", "work of separation": "an error in a change of 1.04 J/m², against a bar of 0.45 and 0.54 for predicting no change"}}, "known_limit": "Against measurements of liquid metals on crystals with a gap, this method's works of separation did worse than predicting no change. They are those of ideal, clean faces, and can be many times the measured ones, above all on diamond, SiC and nitrides.", "warnings": ["The 4f electrons of Pr are held in the core, as for a trivalent atom, by pslibrary's PAW files with an added f projector that was set by agreement with VASP.", "Nothing tests how far the two crystals would react in time, or whether this interface could be grown. Other faces, endings or oxygen contents can give very different values."], "caution": "Some of these results are doubtful; see the notes after them.", "substrate": {"formula": "InSe", "space_group": "P6_3/mmc", "lattice_lengths_A": [4.026, 4.026, 16.911], "face": "(0001)", "cells_in_the_ending": 1, "outer_planes_before_relaxing": "Se, In at 1.3 Å", "on_the_relaxed_bare_face": "each element's outermost atom lies at a depth of 0.0 Å for Se and 1.3 Å for In", "hse06_gap_eV": 1.12, "r2scan_rvv10_gap_without_spin_orbit_coupling_eV": 0.81, "spin_orbit_coupling_included": true, "bare_ionisation_energy_eV": 5.69, "bare_electron_affinity_eV": 4.57}, "film": {"formula": "PrMg2", "space_group": "Fd-3m", "lattice_lengths_A": [8.689, 8.689, 8.689], "face": "(111)", "cells_in_the_ending": 1, "outer_planes_before_relaxing": "Pr, Mg at 0.6 Å, Pr at 1.3 Å", "on_the_relaxed_bare_face": "each element's outermost atom lies at a depth of 0.0 Å for Pr and 0.3 Å for Mg", "note": "The lattice lengths are the unstrained crystal's, and the bare levels the strained film's.", "bare_work_function_eV": 3.24}, "fit": "3 cells of PrMg₂(111) on 7 of InSe(0001), with [1-21] along [5-4-10], in 98.2 Å² and 138 atoms; the film is strained by +0.1% and +0.1% in the plane and +0.0% along its normal", "values": {"electron_barrier_eV": 0.49, "hole_barrier_eV": 0.63, "work_of_separation_J_per_m2": 1.79, "shortest_distance_across_A": 2.52, "interface_dipole_eV": -1.81}, "standard_errors": {}, "definitions": {"electron_barrier_eV": "The substrate's conduction edge less the Fermi level.", "hole_barrier_eV": "The Fermi level less the substrate's valence edge.", "work_of_separation_J_per_m2": "The energy to part the interface into two relaxed slabs, with the film still strained.", "shortest_distance_across_A": "The shortest distance between an atom of the substrate and one of the film.", "interface_dipole_eV": "How far joining raises the film's levels against the substrate's, from where a common vacuum level puts them."}, "search": ["the learned potential PET-MAD, with D3's dispersion, relaxed 32 placings of 2 pairs of endings, and has a work of separation of 1.83 J/m² for this one", "InSe ends, before relaxing and in one cell of its face, in Se, In at 1.3 Å", "PrMg₂ ends, before relaxing and in one cell of its face, in Pr, Mg at 0.6 Å, Pr at 1.3 Å", "the potential has no spin, and was given La in place of Pr"], "other_endings": ["in the same DFT with PrMg₂ ending in Mg₃, Pr at 1.9 Å, Mg at 2.5 Å, which ranks 0.66 J/m² behind: electron barrier 0.53 eV, hole barrier 0.59 eV, dipole −1.23 eV and work of separation 1.13 J/m², with a bare work function of 3.87 eV for PrMg₂ and Mg–Se nearest across (its joined cell's furthest atom, of Se, moved 2.24 Å; less sure, for a rearranged joined cell and the start of a reaction or of mixing)"], "bonding": "shortest distance across 2.52 Å (Mg–Se, the film's atom first); contacts within 1.17 times their covalent radii and 0.7 Å of both atoms' shortest: Mg–Se 6.1 per nm² at 2.52–2.67 Å, Pr–Se 16.3 per nm² at 2.86–3.27 Å, Pr–In 3.1 per nm² at 3.44–3.55 Å", "structure": {"cell_A": [[-2.013, 10.459, 0.0], [-8.051, -6.973, 0.0], [0.0, 0.0, 51.2]], "symbols": "Se In In Se Se In In Se Se In In Se Se In In Se Se In In Se Se In In Se Se In In Se Se In In Se Se In In Se Se In In Se Se In In Se Se In In Se Se In In Se Se In In Se Se In In Se Se In In Se Se In In Se Se In In Se Se In In Se Se In In Se Se In In Se Mg Mg Mg Pr Mg Pr Mg Mg Mg Pr Mg Pr Mg Mg Mg Pr Mg Pr Mg Mg Mg Pr Mg Pr Mg Mg Mg Pr Mg Pr Mg Mg Mg Pr Mg Pr Mg Mg Mg Pr Mg Pr Mg Mg Mg Pr Mg Pr Mg Mg Mg Pr Mg Pr", "substrate_atoms": 84, "positions_from_the_learned_potential_A": [[-6.03, -1.16, 6.86], [-4.02, -2.32, 8.13], [-4.03, -2.32, 10.93], [-6.04, -1.16, 12.2], [-4.03, -2.32, 15.33], [-6.04, -1.16, 16.59], [-6.04, -1.16, 19.39], [-4.03, -2.32, 20.65], [-6.04, -1.16, 23.78], [-4.01, -2.33, 25.08], [-2.19, -0.94, 27.58], [-5.15, 1.64, 30.03], [-8.04, 2.33, 6.86], [-6.03, 1.17, 8.13], [-6.04, 1.16, 10.93], [-8.05, 2.32, 12.2], [-6.04, 1.16, 15.33], [-8.05, 2.32, 16.59], [-8.05, 2.32, 19.39], [-6.04, 1.16, 20.65], [-8.05, 2.32, 23.78], [-6.04, 1.18, 25.09], [-6.42, 0.54, 27.81], [-7.27, 4.34, 30.04], [-4.02, 2.33, 6.86], [-2.01, 1.17, 8.13], [-2.01, 1.16, 10.93], [-4.03, 2.32, 12.2], [-2.01, 1.16, 15.33], [-4.03, 2.32, 16.59], [-4.03, 2.32, 19.39], [-2.01, 1.16, 20.65], [-4.03, 2.32, 23.78], [-2.04, 1.16, 25.05], [-1.23, 2.19, 27.6], [-3.5, 4.43, 27.43], [-6.03, 5.82, 6.86], [-4.02, 4.66, 8.13], [-4.03, 4.65, 10.93], [-6.04, 5.81, 12.2], [-4.03, 4.65, 15.33], [-6.04, 5.81, 16.59], [-6.04, 5.81, 19.39], [-4.03, 4.65, 20.65], [-6.04, 5.81, 23.78], [-4.02, 4.65, 24.88], [-9.09, -1.18, 27.46], [-4.2, -3.07, 30.21], [-8.04, -4.64, 6.86], [-8.05, 4.66, 8.13], [-8.05, 4.65, 10.93], [-8.05, -4.65, 12.2], [-8.05, 4.65, 15.33], [-8.05, -4.65, 16.59], [-8.05, -4.65, 19.39], [-8.05, 4.65, 20.65], [-8.05, -4.65, 23.78], [-8.05, 4.6, 25.12], [-6.41, -4.85, 27.74], [-8.77, -1.6, 30.21], [-2.01, 5.82, 6.86], [-8.05, -2.32, 8.13], [-8.05, -2.32, 10.93], [-2.01, 5.81, 12.2], [-8.05, -2.32, 15.33], [-2.01, 5.81, 16.59], [-2.01, 5.81, 19.39], [-8.05, -2.32, 20.65], [-2.01, 5.81, 23.78], [-8.02, -2.38, 25.09], [-5.22, -2.21, 27.7], [-2.88, 7.85, 30.1], [-2.01, -1.16, 6.86], [-2.01, 8.14, 8.13], [-2.01, 8.13, 10.93], [-2.01, -1.16, 12.2], [-2.01, 8.13, 15.33], [-2.01, -1.16, 16.59], [-2.01, -1.16, 19.39], [-2.01, 8.13, 20.65], [-2.01, -1.16, 23.78], [-2.03, 8.14, 25.1], [-9.15, 1.84, 27.83], [-2.01, 2.18, 30.25], [-2.06, 2.49, 44.34], [-5.06, 1.91, 44.33], [-3.06, -0.4, 44.34], [-6.08, -0.99, 42.53], [-3.4, 1.33, 41.87], [-6.76, 2.5, 41.32], [-4.75, 0.16, 39.38], [-7.76, -0.42, 39.38], [-3.74, 3.07, 39.38], [-6.76, 2.49, 37.5], [-6.09, -1.0, 36.87], [-3.41, 1.33, 36.29], [-7.38, -2.19, 34.36], [-4.41, -1.54, 34.37], [-6.47, 0.72, 34.34], [-3.47, 1.43, 32.64], [-2.65, -1.99, 31.94], [-6.05, -0.97, 30.89], [-4.07, -3.32, 44.34], [-7.08, -3.9, 44.33], [-7.09, 4.25, 44.34], [-0.04, 0.17, 42.53], [-5.41, -4.48, 41.87], [-0.72, 3.66, 41.32], [-6.76, -5.65, 39.38], [-1.73, 0.75, 39.38], [-5.75, -2.74, 39.38], [-0.72, 3.65, 37.5], [-0.05, 0.16, 36.87], [-5.41, -4.49, 36.28], [-1.4, -0.96, 34.39], [-8.47, 3.03, 34.33], [-8.4, -5.08, 34.4], [-5.29, -4.55, 32.61], [-6.85, 2.44, 31.84], [-8.02, -6.82, 30.48], [-8.1, 1.33, 44.34], [-3.05, 7.72, 44.33], [-1.05, 5.41, 44.34], [-4.07, 4.82, 42.53], [-1.39, 7.14, 41.87], [-2.73, -2.15, 41.32], [-2.73, 5.97, 39.38], [-5.75, 5.39, 39.38], [-1.73, 8.88, 39.38], [-2.73, -2.16, 37.5], [-4.07, 4.81, 36.87], [-1.38, 7.13, 36.29], [-5.43, 3.65, 34.36], [-2.4, 4.22, 34.39], [-4.4, 6.56, 34.37], [-1.48, 7.05, 32.59], [-8.65, -3.45, 31.95], [-4.2, 4.91, 30.22]], "relaxed_positions_A": [[-6.03, -1.16, 6.86], [-4.02, -2.32, 8.13], [-4.03, -2.32, 10.93], [-6.04, -1.16, 12.2], [-4.03, -2.32, 15.33], [-6.04, -1.16, 16.59], [-6.04, -1.16, 19.39], [-4.03, -2.32, 20.65], [-6.04, -1.16, 23.78], [-4.03, -2.32, 25.11], [-2.29, -0.85, 27.73], [-5.1, 1.67, 29.99], [-8.04, 2.33, 6.86], [-6.03, 1.17, 8.13], [-6.04, 1.16, 10.93], [-8.05, 2.32, 12.2], [-6.04, 1.16, 15.33], [-8.05, 2.32, 16.59], [-8.05, 2.32, 19.39], [-6.04, 1.16, 20.65], [-8.05, 2.32, 23.78], [-6.03, 1.18, 25.09], [-6.43, 0.59, 27.82], [-7.34, 4.36, 30.01], [-4.02, 2.33, 6.86], [-2.01, 1.17, 8.13], [-2.01, 1.16, 10.93], [-4.03, 2.32, 12.2], [-2.01, 1.16, 15.33], [-4.03, 2.32, 16.59], [-4.03, 2.32, 19.39], [-2.01, 1.16, 20.65], [-4.03, 2.32, 23.78], [-2.03, 1.15, 25.05], [-1.33, 2.4, 27.52], [-3.44, 4.48, 27.48], [-6.03, 5.82, 6.86], [-4.02, 4.66, 8.13], [-4.03, 4.65, 10.93], [-6.04, 5.81, 12.2], [-4.03, 4.65, 15.33], [-6.04, 5.81, 16.59], [-6.04, 5.81, 19.39], [-4.03, 4.65, 20.65], [-6.04, 5.81, 23.78], [-4.02, 4.65, 24.9], [-9.09, -1.05, 27.44], [-4.21, -3.05, 30.14], [-8.04, -4.64, 6.86], [-8.05, 4.66, 8.13], [-8.05, 4.65, 10.93], [-8.05, -4.65, 12.2], [-8.05, 4.65, 15.33], [-8.05, -4.65, 16.59], [-8.05, -4.65, 19.39], [-8.05, 4.65, 20.65], [-8.05, -4.65, 23.78], [-8.05, 4.59, 25.12], [-6.5, -4.83, 27.71], [-8.68, -1.65, 30.11], [-2.01, 5.82, 6.86], [-8.05, -2.32, 8.13], [-8.05, -2.32, 10.93], [-2.01, 5.81, 12.2], [-8.05, -2.32, 15.33], [-2.01, 5.81, 16.59], [-2.01, 5.81, 19.39], [-8.05, -2.32, 20.65], [-2.01, 5.81, 23.78], [-8.02, -2.36, 25.08], [-5.36, -2.19, 27.68], [-2.82, 7.8, 29.98], [-2.01, -1.16, 6.86], [-2.01, 8.14, 8.13], [-2.01, 8.13, 10.93], [-2.01, -1.16, 12.2], [-2.01, 8.13, 15.33], [-2.01, -1.16, 16.59], [-2.01, -1.16, 19.39], [-2.01, 8.13, 20.65], [-2.01, -1.16, 23.78], [-2.03, 8.14, 25.13], [-9.1, 2.07, 27.79], [-1.9, 1.99, 30.16], [-2.05, 2.47, 44.25], [-5.06, 1.89, 44.25], [-3.06, -0.43, 44.25], [-6.07, -1.01, 42.44], [-3.39, 1.3, 41.79], [-6.75, 2.47, 41.24], [-4.74, 0.14, 39.3], [-7.76, -0.44, 39.3], [-3.73, 3.04, 39.3], [-6.75, 2.46, 37.42], [-6.08, -1.02, 36.79], [-3.38, 1.31, 36.25], [-7.37, -2.22, 34.27], [-4.38, -1.55, 34.28], [-6.44, 0.7, 34.26], [-3.44, 1.42, 32.57], [-2.61, -2.08, 31.85], [-6.01, -0.95, 30.94], [-4.07, -3.34, 44.25], [-7.07, -3.92, 44.25], [-7.08, 4.22, 44.25], [-0.04, 0.15, 42.44], [-5.41, -4.51, 41.79], [-0.72, 3.63, 41.24], [-6.75, -5.67, 39.3], [-1.72, 0.72, 39.3], [-5.75, -2.77, 39.3], [-0.71, 3.63, 37.42], [-0.04, 0.14, 36.79], [-5.35, -4.5, 36.24], [-1.37, -0.99, 34.28], [-8.45, 3.0, 34.23], [-8.35, -5.1, 34.3], [-5.3, -4.53, 32.55], [-6.78, 2.46, 31.8], [-7.98, -6.96, 30.78], [-8.09, 1.3, 44.25], [-3.05, 7.7, 44.25], [-1.04, 5.38, 44.25], [-4.06, 4.8, 42.44], [-1.38, 7.11, 41.79], [-2.73, -2.18, 41.24], [-2.73, 5.95, 39.3], [-5.75, 5.37, 39.3], [-1.72, 8.85, 39.3], [-2.73, -2.19, 37.42], [-4.07, 4.79, 36.79], [-1.36, 7.09, 36.25], [-5.41, 3.64, 34.28], [-2.38, 4.2, 34.3], [-4.37, 6.53, 34.29], [-1.45, 7.0, 32.49], [-8.7, -3.48, 31.85], [-4.29, 4.89, 30.33]], "largest_force_eV_per_A": 0.059}, "notes_on_the_results": {"warnings": ["The joined cell has rearranged, moving an atom of Se in InSe by 3.3 Å, and another search could end elsewhere.", "The crystals have begun to react or mix, and the values include that. These atoms have lost at least half of their shortest bonds to their own crystal, and are bonded to the other: 5 Se of InSe (from In to Mg)."]}, "run_times": ["structure search with the learned potential PET-MAD and D3 (138 atoms): 229 s on 16 vCPUs (AMD EPYC).", "r²SCAN+rVV10 potentials and edges of a bulk crystal in our DFT code (8 atoms): 8 s on 16 vCPUs (Intel Xeon).", "HSE06 band edges of a bulk crystal in our DFT code (8 atoms): 14 s on 16 vCPUs (Intel Xeon).", "r²SCAN+rVV10 relaxation of a slab in our DFT code, 5 runs (54 to 138 atoms): 73 to 696 s each on 16 vCPUs (AMD EPYC, Intel Xeon).", "r²SCAN+rVV10 single point of a slab in our DFT code, 5 runs (54 to 138 atoms): 88 to 620 s each on 16 vCPUs (Intel Xeon)."]}